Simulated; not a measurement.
{"formula": "Al2Se5", "space_group": "I4/m", "property": "band gap", "method": {"name": "HSE06, without phonons or spin–orbit coupling, but for the values that name the coupling", "program": "dft", "known_error": "In our tests on 150 semiconductors to which it gave 1 to 4 eV, HSE06 missed the measured gap by 0.3 eV on average, and was up to about 1 eV too narrow in ionic ones."}, "notes": ["HSE06's band edges were sought on its k-mesh, at points where the ground state's bands lie at or near their edges, and where its own levels pointed to a narrower gap. So a place that symmetry doesn't fix is usually taken from those bands, and is only rough.", "In our tests on 16 gaps under 4 eV, HSE06 with the coupling was 0.2 eV narrower than measured on average, and it can be 1 eV narrower in an ionic crystal.", "Coordinates of k are in the reciprocal axes of the conventional cell."], "caution": "The crystal's structure or ground state is in some doubt; see the notes after the results.", "values": {"band_gap_eV": 2.36, "gap_type": "indirect", "valence_top_at": "near k = (0.27, 0.13, 0.2)", "conduction_bottom_at": "near k = (0.85, 0.08, 0)", "least_direct_gap_eV": 2.53, "least_direct_gap_at": "near k = (0.27, 0.12, 0)", "band_gap_with_spin_orbit_eV": 2.3}, "structure": {"cell": {"a": 7.3, "c": 6.389}, "sites": [["Al", "4d", 0, 0.5, 0.25], ["Se", "2a", 0, 0, 0], ["Se", "8h", 0.1728, 0.3223, 0]], "relaxed_in": "r²SCAN+rVV10", "starting_structure": "a guess, made by putting other elements into a known structure and scaling its cell"}, "ground_state": {"method": "r²SCAN+rVV10", "program": "dft", "energy_above_hull_meV_per_atom": 51, "band_gap_eV": 1.92, "magnetic_order": "none"}, "notes_on_the_results": {"notes": ["The gap with spin–orbit coupling is HSE06's, less the 0.06 eV that the coupling takes from the gap in r²SCAN on this structure.", "The remaining notes are on the crystal's structure and ground state.", "Another structure of this formula, one built by analogy with a form of Al₂Te₅, in space group C2/m, lies 15 meV per atom below the crystal."]}, "run_times": {"this_property": ["HSE06 single point with band energies (7 atoms, 4×4×4 k-mesh, bands at 5 k-points): 13 s on 16 vCPUs (AMD EPYC).", "r²SCAN single point, 2 runs (7 atoms): 5 s (4×4×4 k-mesh) and 7 s (6×6×6 k-mesh) on 4 vCPUs (AMD EPYC).", "r²SCAN single point with band energies, 4 runs (7 atoms, 4×4×4 k-mesh): from 8 s (bands at 38 k-points) to 10 s (bands at 59 k-points) on 4 vCPUs (AMD EPYC), summing to 37 s.", "r²SCAN+SOC single point with band energies (7 atoms, 4×4×4 k-mesh, with a search for the band edges over many further k-points): 7 s on 16 vCPUs (AMD EPYC).", "Together these used 8.6 vCPU-minutes.", "Of these, the runs added for a study of the band edges with spin–orbit coupling (methods run: r²SCAN, r²SCAN+SOC) used 5.1 vCPU-minutes.", "A calculation may also rest on runs that weren't added for it."]}}